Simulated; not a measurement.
{"material": "6H SiC(0001)B on P6₃/mmc MoTe₂(0001)", "family": "junctions of semiconductors and insulators", "design": {"substrate": "MoTe2", "film": "SiC 6H", "fit": 1}, "method": "One abrupt interface between two stoichiometric slabs in vacuum, at 0 K, with the film strained to the substrate. Indices are on the axes of each space group's standard setting. Each crystal was relaxed beforehand in r²SCAN+rVV10 in VASP. The learned potential PET-MAD ranked its faces and endings, and with D3 chose the arrangement, and but for magnetic metals and some other magnets set the film's thinning and inner displacements and each slab's far face, which DFT holds as they are. r²SCAN+rVV10 in our DFT code (PAW, 480 eV, dipole correction) relaxed up to 6 Å on each side of the interface, and the same atoms of each slab alone, for up to three pairs of endings. The values are those of the pair with the highest work of separation less the cost of its two cuts, which is the potential's less what the bare slabs gain in DFT. Band edges are those of the unstrained bulk crystals in HSE06, plus any spin–orbit shift from r²SCAN in VASP, lined up by the atoms' potentials in each slab's middle, and followed to the interface along any field there.", "check_against_measurements": {"summary": "The valence offsets were compared with published measurements on 103 pairs, whatever face was measured, and the conduction offsets on 40, many of them derived from measured gaps. They were 0.91 and 0.93 eV off (root mean square). Half of the valence offsets were within 0.38 eV, but 19 missed by over 1 eV, and the worst by 3.9 eV. Sorted afterwards, those with a face that is said to be made neutral by a partly filled plane, or with a warning of a field, did no better than predicting no change, and those with a gap of over 6 eV were about 1.2 eV off. The work and the dipole are unchecked. About a fifth of the library was added after this comparison: most of its magnets, ordered alloys and semimetals, every crystal of over 24 atoms, and those with Pr, Nd or a noble gas.", "properties": {"valence offset": {"bar": "missed, with a mean error in a change of 0.92 eV, against a bar of 0.35 and 1.76 for predicting no change", "least_change_taken_as_resolved": "0.95 eV"}, "conduction offset": {"bar": "missed, with a mean error in a change of 0.70 eV, against a bar of 0.35 and 1.42 for predicting no change", "least_change_taken_as_resolved": "0.95 eV"}}}, "warnings": ["Nothing tests how far the two crystals would react in time, or whether this interface could be grown. Other faces, endings or oxygen contents can give very different values."], "caution": "Some of these results are doubtful; see the notes after them.", "substrate": {"formula": "MoTe2", "space_group": "P6_3/mmc", "lattice_lengths_A": [3.546, 3.546, 14.239], "face": "(0001)", "cells_in_the_ending": 1, "outer_planes_before_relaxing": "Te, Mo at 1.8 Å", "on_the_relaxed_bare_face": "each element's outermost atom lies at a depth of 0.0 Å for Te and 1.8 Å for Mo", "hse06_gap_eV": 1.21, "r2scan_rvv10_gap_without_spin_orbit_coupling_eV": 0.9, "spin_orbit_coupling_included": true, "bare_ionisation_energy_eV": 5.14, "bare_electron_affinity_eV": 3.93}, "film": {"formula": "SiC", "space_group": "P6_3mc (6H)", "lattice_lengths_A": [3.074, 3.074, 15.086], "face": "(0001)B", "cells_in_the_ending": 4, "outer_planes_before_relaxing": "Si, C₄ at 1.9 Å, Si₄ at 2.5 Å", "on_the_relaxed_bare_face": "each element's outermost atom lies at a depth of 0.0 Å for Si and 0.9 Å for C", "note": "The lattice lengths are the unstrained crystal's, and the bare levels the strained film's.", "hse06_gap_eV": 2.91, "r2scan_rvv10_gap_without_spin_orbit_coupling_eV": 2.36, "spin_orbit_coupling_included": false, "bare_ionisation_energy_eV": 5.84, "bare_electron_affinity_eV": 2.93}, "fit": "4 cells of SiC(0001)B on 3 of MoTe₂(0001), with [2-1-10] along [1-100], in 32.7 Å² and 108 atoms; the film is strained by −0.1% and −0.1% in the plane and +0.1% along its normal", "values": {"valence_offset_eV": -0.08, "conduction_offset_eV": 1.62, "work_of_separation_J_per_m2": 0.7, "shortest_distance_across_A": 2.64, "interface_dipole_eV": 0.62, "alignment": "between types I and II, as the two valence edges are nearly level"}, "standard_errors": {"work_of_separation_J_per_m2": 0.01, "valence_offset_eV": 0.12, "conduction_offset_eV": 0.12, "interface_dipole_eV": 0.11}, "definitions": {"valence_offset_eV": "The film's valence edge less the substrate's.", "conduction_offset_eV": "The film's conduction edge less the substrate's.", "work_of_separation_J_per_m2": "The energy to part the interface into two relaxed slabs, with the film still strained.", "shortest_distance_across_A": "The shortest distance between an atom of the substrate and one of the film.", "interface_dipole_eV": "How far joining raises the film's levels against the substrate's, from where a common vacuum level puts them.", "standard_errors": "Rough allowances for tied endings, a field in a slab, charge in r²SCAN's bands or a semimetal's gap on the k-mesh. They aren't statistical, and leave out the method's own error."}, "search": ["the learned potential PET-MAD, with D3's dispersion, relaxed 30 placings of 3 pairs of endings, and has a work of separation of 0.78 J/m² for this one", "MoTe₂ ends, before relaxing and in one cell of its face, in Te, Mo at 1.8 Å", "SiC(0001)B is made neutral by a partly filled outer plane, and ends, before relaxing and in 4 cells of its face, in Si, C₄ at 1.9 Å, Si₄ at 2.5 Å"], "other_endings": ["in the same DFT with SiC ending in another arrangement of the same planes, which ranks 0.04 J/m² behind: valence offset +0.01 eV, conduction offset +1.71 eV, dipole +0.64 eV and work of separation 0.69 J/m², with a bare ionisation energy of 5.77 eV for SiC and Si–Te nearest across (its joined cell's furthest atom, of Si, moved 2.01 Å; less sure, for a field in a slab, next to no gap in the joined cell, states deep in a bare slab's gap, a rearranged joined cell and a rearranged bare slab)", "in the same DFT with SiC ending in C₃, Si₄ at 0.6 Å, C₄ at 2.5 Å, which ranks 0.21 J/m² behind: valence offset −0.81 eV, conduction offset +0.90 eV, dipole +1.43 eV and work of separation 0.71 J/m², with a bare ionisation energy of 7.39 eV for SiC and C–Te nearest across (its joined cell's furthest atom, of Si, moved 0.15 Å; less sure, for a field in a slab, next to no gap in the joined cell and states deep in a bare slab's gap)", "another pair of endings ties with the first, in this ranking or in the potential's alone, so its values could have come first"], "bonding": "shortest distance across 2.64 Å (Si–Te, the film's atom first); contacts within 1.17 times their covalent radii and 0.7 Å of both atoms' shortest: Si–Te 3.1 per nm² at 2.64 Å", "structure": {"cell_A": [[0.0, 6.142, 0.0], [-5.319, -3.071, 0.0], [0.0, 0.0, 64.0]], "symbols": "Te Mo Te Te Mo Te Te Mo Te Te Mo Te Te Mo Te Te Mo Te Te Mo Te Te Mo Te Te Mo Te Te Mo Te Te Mo Te Te Mo Te Si Si Si C C C C Si Si Si Si C C C C Si Si Si Si C C C C Si Si Si Si C C C C Si Si Si Si C C C C Si Si Si Si C C C C Si Si Si Si C C C C Si Si Si Si C C C C Si Si Si Si C C C C Si", "substrate_atoms": 36, "positions_from_the_learned_potential_A": [[-1.78, 1.02, 7.76], [-3.55, 2.05, 9.55], [-1.78, 1.02, 11.34], [-3.55, 2.05, 14.82], [-1.77, 1.02, 16.61], [-3.55, 2.05, 18.41], [-1.77, 1.02, 21.94], [-3.55, 2.05, 23.73], [-1.77, 1.02, 25.53], [-3.51, 2.08, 28.92], [-1.96, 0.94, 30.79], [-3.51, 2.08, 32.69], [-3.55, -2.05, 7.76], [-0.01, 2.05, 9.55], [-3.55, -2.05, 11.34], [0.0, 2.05, 14.82], [-3.55, -2.05, 16.61], [0.0, 2.05, 18.41], [-3.55, -2.05, 21.94], [0.0, 2.05, 23.73], [-3.55, -2.05, 25.53], [-5.29, -0.99, 29.17], [-3.3, 4.0, 30.8], [-5.29, -0.99, 32.25], [-0.0, 4.09, 7.76], [-1.78, -1.02, 9.55], [-0.01, 4.09, 11.34], [-1.77, 5.12, 14.82], [0.0, 4.09, 16.61], [-1.77, 5.12, 18.41], [0.0, 4.09, 21.94], [-1.77, 5.12, 23.73], [0.0, 4.09, 25.53], [-1.74, -0.99, 28.92], [-5.28, 1.3, 30.79], [-1.73, -0.99, 32.66], [-4.44, 0.58, 56.24], [-1.7, 5.14, 56.24], [-1.69, 2.16, 56.24], [-2.61, 0.58, 56.02], [-2.59, 3.65, 55.98], [-5.28, 2.1, 55.99], [-5.28, -0.94, 55.99], [-2.61, 0.58, 54.01], [-2.64, 3.65, 54.12], [-5.25, 2.14, 54.12], [-5.25, -0.98, 54.12], [-4.39, 0.58, 53.48], [-4.38, -2.49, 53.46], [-1.72, -0.96, 53.48], [-1.72, 2.12, 53.48], [-4.38, 0.58, 51.58], [-4.38, -2.49, 51.58], [-1.72, -0.95, 51.58], [-1.72, 2.12, 51.58], [-3.5, 2.12, 50.95], [-3.5, -0.95, 50.95], [-0.84, 0.58, 50.95], [-0.84, 3.65, 50.95], [-3.5, 2.12, 49.06], [-3.5, -0.95, 49.06], [-0.84, 0.58, 49.06], [-0.84, 3.65, 49.06], [-2.61, 0.58, 48.44], [-2.61, 3.65, 48.44], [-5.27, 2.12, 48.44], [-5.27, -0.95, 48.44], [-2.61, 0.58, 46.55], [-2.61, 3.65, 46.55], [-5.27, 2.12, 46.55], [-5.27, -0.95, 46.55], [-3.5, 2.12, 45.91], [-3.5, -0.95, 45.91], [-0.84, 0.58, 45.91], [-0.84, 3.65, 45.91], [-3.5, 2.12, 44.03], [-3.5, -0.95, 44.03], [-0.84, 0.58, 44.03], [-0.84, 3.65, 44.03], [-4.38, 0.58, 43.4], [-4.38, -2.49, 43.4], [-1.72, -0.95, 43.4], [-1.72, 2.12, 43.4], [-4.38, 0.58, 41.51], [-4.38, -2.49, 41.51], [-1.72, -0.95, 41.51], [-1.72, 2.12, 41.51], [-2.61, 0.58, 40.88], [-2.61, 3.65, 40.88], [-5.27, 2.12, 40.88], [-5.27, -0.95, 40.88], [-2.6, 0.57, 38.98], [-2.6, 3.66, 38.98], [-5.28, 2.11, 38.98], [-5.27, -0.96, 39.02], [-4.38, 0.57, 38.42], [-4.39, -2.49, 38.42], [-1.72, -0.96, 38.24], [-1.71, 2.11, 38.41], [-4.35, 0.64, 36.54], [-4.35, 3.58, 36.54], [-1.73, -0.96, 36.18], [-1.8, 2.11, 36.54], [-3.5, 2.11, 36.0], [-3.62, -0.96, 35.82], [-0.78, 0.68, 35.82], [-0.78, 3.54, 35.82], [-5.27, -0.96, 34.86]], "relaxed_positions_A": [[-1.78, 1.02, 7.76], [-3.55, 2.05, 9.55], [-1.78, 1.02, 11.34], [-3.55, 2.05, 14.82], [-1.77, 1.02, 16.61], [-3.55, 2.05, 18.41], [-1.77, 1.02, 21.94], [-3.55, 2.05, 23.73], [-1.77, 1.02, 25.53], [-3.52, 2.07, 28.89], [-1.93, 0.96, 30.77], [-3.52, 2.07, 32.68], [-3.55, -2.05, 7.76], [-0.01, 2.05, 9.55], [-3.55, -2.05, 11.34], [0.0, 2.05, 14.82], [-3.55, -2.05, 16.61], [0.0, 2.05, 18.41], [-3.55, -2.05, 21.94], [0.0, 2.05, 23.73], [-3.55, -2.05, 25.53], [-5.29, -1.0, 29.11], [-3.35, 4.0, 30.77], [-5.29, -0.99, 32.31], [-0.0, 4.09, 7.76], [-1.78, -1.02, 9.55], [-0.01, 4.09, 11.34], [-1.77, 5.12, 14.82], [0.0, 4.09, 16.61], [-1.77, 5.12, 18.41], [0.0, 4.09, 21.94], [-1.77, 5.12, 23.73], [0.0, 4.09, 25.53], [-1.75, -1.0, 28.91], [-5.27, 1.25, 30.76], [-1.74, -1.0, 32.63], [-4.44, 0.57, 56.3], [-1.7, 5.13, 56.3], [-1.7, 2.16, 56.3], [-2.61, 0.57, 56.07], [-2.59, 3.64, 56.04], [-5.28, 2.09, 56.04], [-5.28, -0.95, 56.04], [-2.61, 0.57, 54.07], [-2.64, 3.64, 54.18], [-5.25, 2.13, 54.18], [-5.25, -0.99, 54.18], [-4.39, 0.57, 53.53], [-4.38, -2.5, 53.51], [-1.72, -0.97, 53.53], [-1.72, 2.11, 53.53], [-4.38, 0.57, 51.63], [-4.38, -2.5, 51.63], [-1.73, -0.96, 51.63], [-1.73, 2.11, 51.63], [-3.5, 2.11, 51.01], [-3.5, -0.96, 51.01], [-0.84, 0.57, 51.01], [-0.84, 3.64, 51.01], [-3.5, 2.11, 49.12], [-3.5, -0.96, 49.12], [-0.84, 0.57, 49.12], [-0.84, 3.64, 49.12], [-2.61, 0.57, 48.49], [-2.61, 3.64, 48.49], [-5.27, 2.11, 48.49], [-5.27, -0.96, 48.49], [-2.61, 0.57, 46.6], [-2.61, 3.64, 46.6], [-5.27, 2.11, 46.6], [-5.27, -0.96, 46.6], [-3.5, 2.11, 45.97], [-3.5, -0.96, 45.97], [-0.84, 0.57, 45.97], [-0.84, 3.64, 45.97], [-3.5, 2.11, 44.08], [-3.5, -0.96, 44.08], [-0.84, 0.57, 44.08], [-0.84, 3.64, 44.08], [-4.39, 0.57, 43.45], [-4.39, -2.5, 43.45], [-1.73, -0.96, 43.45], [-1.73, 2.11, 43.45], [-4.39, 0.57, 41.57], [-4.39, -2.5, 41.57], [-1.73, -0.96, 41.57], [-1.73, 2.11, 41.57], [-2.61, 0.57, 40.94], [-2.61, 3.64, 40.94], [-5.27, 2.11, 40.94], [-5.27, -0.96, 40.94], [-2.61, 0.56, 39.03], [-2.61, 3.66, 39.04], [-5.29, 2.11, 39.03], [-5.27, -0.96, 39.07], [-4.39, 0.57, 38.46], [-4.39, -2.49, 38.46], [-1.73, -0.96, 38.29], [-1.72, 2.11, 38.46], [-4.34, 0.64, 36.6], [-4.34, 3.57, 36.6], [-1.73, -0.96, 36.26], [-1.81, 2.11, 36.6], [-3.5, 2.11, 36.0], [-3.61, -0.96, 35.86], [-0.78, 0.67, 35.86], [-0.78, 3.55, 35.86], [-5.27, -0.97, 34.95]], "largest_force_eV_per_A": 0.037}, "notes_on_the_results": {"warnings": ["The slab of SiC carries a field, by which its levels are put 0.74 eV higher at the interface than in its middle. The values are less sure for that.", "Alone, the slab of SiC has states deep in its gap, as a face that isn't fully reconstructed does. Its bare levels, the dipole and the work may therefore be far from a real surface's, and so may the line-up where the crystals hardly bond.", "The joined cell has next to no gap in r²SCAN, so the offsets depend on how the states there are filled.", "The joined cell has rearranged, moving an atom of Si in SiC by 2.0 Å, and another search could end elsewhere.", "Alone, the slab of SiC has rearranged, moving an atom of Si by 2.0 Å, much as in the joined cell. Its bare levels are that slab's, and the work is measured against it."]}, "run_times": ["structure search with the learned potential PET-MAD and D3 (108 atoms): 353 s on 16 vCPUs (AMD EPYC).", "r²SCAN+rVV10 potentials and edges of a bulk crystal in our DFT code, 2 runs (6 to 12 atoms): 4 to 10 s each on 16 vCPUs (AMD EPYC).", "HSE06 band edges of a bulk crystal in our DFT code, 2 runs (6 to 12 atoms): 13 to 31 s each on 16 vCPUs (Intel Xeon).", "r²SCAN+rVV10 relaxation of a slab in our DFT code, 7 runs (36 to 108 atoms): 23 to 477 s each on 16 vCPUs (AMD EPYC).", "r²SCAN+rVV10 single point of a slab in our DFT code, 7 runs (36 to 108 atoms): 18 to 174 s each on 16 vCPUs (AMD EPYC, Intel Xeon)."]}